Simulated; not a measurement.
{"reaction": "TaCp(CO)4 + HCOOH → Ta(HCOO)(CO)4 + CpH", "what": "Protolysis in the gas: the HCOO of HCOOH takes the place of Cp on Ta, and that leaves with its H.", "abbreviations": {"CpH": "cyclopentadiene, C5H6", "Cp": "cyclopentadienyl, C5H5", "HCOO": "formate"}, "about": "One reaction of two uncharged molecules in the gas. The first is a precursor for atomic layer or chemical vapour deposition, a fragment of one or the product of its earlier exchanges, and the other a co-reactant, etchant, by-product or radical that it may meet. Such reactions run where doses overlap, and are only analogues of those on a surface. The reaction was listed by rule, so the same pair may react faster in another way, and its molecules may never have been made. Each is taken as a monomer, though some, such as BH3 and many of Al's, dimerise. Formulas show which atoms are joined, and no multiple bonds.", "method": {"program": "PySCF 2.15.1, in Gaussian basis sets with density fitting. Elements beyond Kr have scalar-relativistic core potentials, and lighter ones no relativity.", "search": "The learned potential OrbMol-v2 searched each molecule's shapes, conformers and spins. It sought the path from random guesses with the bonds half made, and by drawing the free molecules together, and followed each saddle down on both sides. Isomers of one complex are taken to interconvert freely.", "structures": "The lowest few forms of each molecule and the lowest path's saddles were relaxed in ωB97X-D3(BJ), in def2-TZVP with def2-SVP on C and H. So were that path's intermediates, and the reactants' complex and the deepest one where the potential binds them by over 34 kJ/mol, in one whole spin. That functional also gave the harmonic vibrations (by finite differences), the dipoles, the Mayer bond orders and the Hirshfeld charges, whose free atoms are spherical, spin-restricted Hartree–Fock ones.", "energies": "Single points on those structures in def2-TZVPD, with no counterpoise correction. ωB97M-V is the main method, and each molecule has the spin that is lowest in it. Open shells are unrestricted, and so is a singlet saddle, pair's complex or molecule with a partly filled d shell, where ωB97X-D3(BJ) finds that lower. Those states were tested for stability only in that functional, from which the others start. The d⁰ molecules of Cr, Ru and Os were tested too, unless a doubt says otherwise, but are taken as open shells only where all four functionals prefer that by 8 kJ/mol or more, since exact exchange favours it. Other singlet molecules are restricted and untested. r²SCAN has no exact exchange, and usually puts barriers too low. Spin–orbit coupling is left out, but for the levels of free O, OH and halogen atoms, which are from separate first-order PBE0 runs in our DFT code.", "thermal_terms": "Ideal gases at 1 bar, of rigid rotors with unscaled harmonic vibrations, each in one conformer. The entropy of modes under about 100 cm⁻¹ is damped by Grimme's formula. All the methods share these terms.", "rates": "Transition-state theory from the free reactants over each saddle, with Eckart's tunnelling. That is in series with their meeting, as hard spheres 5 Å across, and with the products' parting, by detailed balance with such a meeting (or for a single product, with its falling apart at kT/h). They're forward rates, in the limit of high pressure, with any complex in a steady state. An error of 10 kJ/mol changes one eightfold at 300 °C. The shared entropies' error can be tenfold too, and isn't in the spread."}, "known_errors": ["Against measurements on small molecules, ωB97M-V missed three of our five marks. Its reaction enthalpies are off by 7 kJ/mol on average (8%) in 27 cases with no transition metal, which passed, and by 20 (24%) in 14 with one, which missed. Its 16 rates of abstraction are off threefold on average, which passed. Its 12 other rates are off twentyfold, and their changes between like cases by 106%, which missed. The worst are its only two of transition metals: Ti(NMe2)4 with NH3 is ten million times too slow, for no known reason, and Fe(CO)4 with H2, which changes spin, 20,000 times too fast. Its 20 activation energies are off by 7 kJ/mol (42%), which missed. In that order CCSD(T), which lacks that Ti case, is off by 6%, 16%, elevenfold, eightfold and 21%. Four more cases have no calculated rate. Nearly all the rates are of silanes and germanes, and none is of Mo, W, Ru, Rh or Ir, nor of an exchange between centres, a silylation, an addition to an oxo or a transfer of O.", "In 47 random cases with a rate, most of them small, a separate search from other random starts gave one over ten times higher in 1 (2%), by 300,000 times, and over ten times lower in 2.", "DFT refines only the potential's lowest saddle for a stage, unless that fails. "], "molecules": {"TaCp(CO)4": {"spin": "singlet", "reacting_bonds": ["Ta–C 2.39 Å, order 0.40; summed over that group's 5 donor atoms, 1.89"], "charges_e": ["Ta +0.17"], "dipole_D": 4.14, "symmetry_number": 1}, "HCOOH": {"spin": "singlet", "reacting_bonds": ["H–O 0.97 Å, order 0.95"], "dipole_D": 1.52, "symmetry_number": 1}, "Ta(HCOO)(CO)4": {"spin": "singlet", "reacting_bonds": ["Ta–O 2.21 Å, order 0.49; summed over that group's 2 donor atoms, 0.98"], "charges_e": ["Ta +0.36"], "dipole_D": 3.16, "symmetry_number": 2}, "CpH": {"spin": "singlet", "reacting_bonds": ["H–C 1.11 Å, order 0.92"], "dipole_D": 0.49, "symmetry_number": 2}}, "reaction_enthalpy_at_298_K_kJ_mol": {"ωB97M-V": 84.0, "PW6B95-D3(BJ)": 90.5, "PBE0-D3(BJ)": 86.9, "r²SCAN-D4": 70.3, "range": "20.2 kJ/mol, 24% of their mean size", "signs": "agree"}, "of_which_zero_point_kJ_mol": -4.3, "reaction_entropy_at_298_K_J_mol_K": 2.1, "ωB97M-V_reaction_free_energy_at_1_bar_kJ_mol": {"100 °C": 83.1, "200 °C": 82.7, "300 °C": 82.3, "400 °C": 81.9}, "paths": [{"whole_spin": "singlet", "tries": 240, "path": "The lowest found. A lower one may exist.", "stages": [{"saddle_between": "the reactants' complex and the products' complex, by descents on the potential, whose saddle is like this one", "imaginary_mode_cm-1": "1410i", "enthalpy_over_the_free_reactants_at_298_K_kJ_mol": {"ωB97M-V": 154.2, "PW6B95-D3(BJ)": 149.7, "PBE0-D3(BJ)": 134.8, "r²SCAN-D4": 113.2, "range": "41.0 kJ/mol, 30% of their mean size", "signs": "agree"}, "of_which_zero_point_kJ_mol": -11.9, "entropy_at_298_K_J_mol_K": -175.4, "parting": ["Ta–C 2.49 Å, order 0.33; summed over that group's 5 donor atoms, 0.99", "H–O 1.27 Å, order 0.42"], "forming": ["Ta–O 2.23 Å, order 0.37; summed over that group's 2 donor atoms, 0.39", "H–C 1.36 Å, order 0.47"], "charge_on_the_first_reactants_atoms_e": 0.07, "structure_Å": "Ta 0.00 0.00 0.00; C 1.20 0.16 2.41; H 0.95 -0.72 2.99; C 0.83 1.47 2.71; H 0.17 1.77 3.52; C 1.40 2.36 1.73; H 1.73 3.38 1.99; C 2.19 1.53 0.83; H 2.83 1.89 0.03; C 2.12 0.21 1.29; H 2.72 -0.62 0.93; C 1.35 -0.56 -1.45; O 2.11 -0.85 -2.27; C -0.80 0.46 -1.85; O -1.23 0.71 -2.89; C 0.39 -2.01 0.06; O 0.60 -3.15 0.11; C -1.80 -1.03 -0.26; O -2.76 -1.64 -0.41; O -1.42 1.46 0.91; C -1.61 2.69 0.85; H -2.66 3.06 0.94; O -0.71 3.56 0.72; H 0.35 2.95 1.09"}], "lowest_complexes_found": [{"what": "the products' complex", "enthalpy_over_the_free_reactants_at_298_K_kJ_mol": {"ωB97M-V": 75.8, "PW6B95-D3(BJ)": 88.3, "PBE0-D3(BJ)": 96.3, "r²SCAN-D4": 88.5, "range": "20.5 kJ/mol, 24% of their mean size", "signs": "agree"}, "entropy_at_298_K_J_mol_K": -174.4, "parting": ["Ta–C 2.31 Å, order 0.54; summed over that group's 5 donor atoms, 2.41", "H–O 2.51 Å, order 0.00"], "forming": ["Ta–O 2.22 Å, order 0.51; summed over that group's 2 donor atoms, 0.62", "H–C 1.10 Å, order 0.93"], "charge_on_the_first_reactants_atoms_e": 0.32}]}], "rates": {"°C": [100, 200, 300, 400], "log10_rate_constant_cm3_per_molecule_and_s": {"ωB97M-V": [-36.5, -32.1, -29.1, -27.0], "PW6B95-D3(BJ)": [-35.9, -31.6, -28.7, -26.7], "PBE0-D3(BJ)": [-33.9, -30.0, -27.4, -25.5], "r²SCAN-D4": [-30.8, -27.6, -25.4, -23.8], "range": [5.7, 4.5, 3.7, 3.2]}, "ωB97M-V_log10_chance_per_collision": [-27.1, -22.7, -19.8, -17.7], "ωB97M-V_limited_at_300_°C_by": "a saddle", "ωB97M-V_tunnelling_factor_at_the_highest_saddle": [4.7, 2.4, 1.8, 1.5]}, "run_times": ["search over shapes, conformers and spins, with the learned potential OrbMol-v2, 4 runs (5 to 19 atoms): 20 to 161 s each on 4 vCPUs (AMD EPYC).", "ωB97X-D3(BJ) relaxations and vibrations, and single points in four functionals, in PySCF, 2 runs (13 to 19 atoms): 3,279 to 4,039 s each on 16 vCPUs (AMD EPYC, Intel Xeon).", "ωB97X-D3(BJ) relaxations and vibrations, and single points in four functionals, in PySCF, 2 runs (5 to 11 atoms): 63 to 154 s each on 4 vCPUs (AMD EPYC).", "search for a reaction's path, with the learned potential OrbMol-v2, 3 runs (24 atoms): 959 to 2,171 s each on 16 vCPUs (AMD EPYC, Intel Xeon).", "ωB97X-D3(BJ) saddle search and vibrations, and single points in four functionals, in PySCF (24 atoms): 6,420 s on 16 vCPUs (AMD EPYC).", "ωB97X-D3(BJ) relaxation of a complex, its vibrations, and single points in four functionals, in PySCF (24 atoms): 10,735 s on 16 vCPUs (AMD EPYC)."]}